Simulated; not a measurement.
{"formula": "KLa5S8", "space_group": "I-4", "property": "band gap", "method": {"name": "HSE06, without phonons or spin–orbit coupling, but for the values that name the coupling", "program": "dft", "known_error": "In our tests on 150 semiconductors to which it gave 1 to 4 eV, HSE06 missed the measured gap by 0.3 eV on average, and was up to about 1 eV too narrow in ionic ones."}, "structure": {"cell": {"a": 8.855, "c": 8.752}, "sites": [["K", "2a", 0, 0, 0], ["La", "2c", 0, 0.5, 0.25], ["La", "8g", 0.1322, 0.2527, 0.6288], ["S", "8g", 0.0737, 0.1829, 0.3119], ["S", "8g", 0.0773, 0.3342, 0.9477]], "relaxed_in": "r²SCAN", "starting_structure": "a guess, made by putting other elements into another crystal's structure, and relaxing or resizing it with learned potentials"}, "values": {"band_gap_eV": 2.9, "gap_type": "direct", "valence_top_at": "Γ", "conduction_bottom_at": "Γ", "least_direct_gap_eV": 2.9, "band_gap_with_spin_orbit_eV": 2.85}, "ground_state": {"method": "r²SCAN", "program": "dft", "energy_above_hull_meV_per_atom": 4, "band_gap_eV": 2.37, "magnetic_order": "none"}, "notes_on_the_results": {"notes": ["The gap with spin–orbit coupling is HSE06's, less the 0.05 eV that the coupling takes from the gap in r²SCAN on this structure."]}, "run_times": {"this_property": ["HSE06 single point with band energies (14 atoms, 3×3×3 k-mesh, bands at 4 k-points): 19 s on 16 vCPUs (AMD EPYC).", "r²SCAN+SOC single point with band energies (14 atoms, 3×3×3 k-mesh, with a search for the band edges over many further k-points): 44 s on 16 vCPUs (Intel Xeon).", "Together these used 17 vCPU-minutes.", "Of these, the runs added for a study of the band edges with spin–orbit coupling (methods run: r²SCAN+SOC) used 12 vCPU-minutes.", "A calculation may also rest on runs that weren't added for it."]}}